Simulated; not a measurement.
{"series": "Zn clusters on bare GaAs(110)", "what_changes": "the number of atoms", "about": "These values are gathered from the members' own records, and the series may have further members that aren't given here. A pair of members is compared in the methods that have both. The methods disagree on it if two put it in opposite orders, each by more than any stated margin, and it's otherwise too close to tell if one is within that margin. Signs are counted likewise. A percentage is null where the mean size is within the margin. Agreement between methods doesn't show that they're right.", "quantities": [{"quantity": "heaped less flat, for the whole cluster (positive if flat is lower), in eV", "methods_and_checks": ["Slab DFT in our DFT code, on the lowest flat and heaped clusters that a search with learned potentials and DFT found. Each semilocal method relaxed those, and any hybrid's or VASP's values are single points. A positive binding is a gain. One that breaks or much stretches a bond of the slab counts as reacted, and is used only where no other was found, or where most clusters react. A cluster is heaped if an atom sits on top of others, or stands over 1.2 Å above one and clearly further from the slab, so an upright one counts. Any other is called flat, and can be tilted, puckered or even three-dimensional. Either may be a saddle. This method missed our own marks against measurements. In r²SCAN+rVV10, dimers' binding on metals had a median error of 47% (0.09 eV; always guessing the measured median gives 34%), too strong in 6 of 14, with the right sign in 10 of 11 changes over 0.1 eV. Lone atoms' binding, nearly all on metals, had a median error of 26% (0.53 eV; always guessing the measured median gives 15%), too strong in 21 of 26, with the right sign in 48 of 62 changes over 0.1 eV. Whether the flat cluster of six is the lower gave the observed wetting in 50 of 59 pairs, and wrongly said 'wets' in 9 and 'does not wet' in 0, while guessing that metals alone are wetted gets 50. No nitride, silica or passivated face was among these. The search can miss a form's lowest cluster, and the slab, its mesh or a sheet's cell can be too small. A search of twice the effort from another seed, on 25 random pairs whose surface mostly stays intact, ended over 0.1 eV lower for 8 of 129 structures and as much higher for 1 (by at most 1.2 eV, or 11% of that one's binding against free atoms). It found 6 forms that the first hadn't, and missed 3. With a denser mesh (and a metal one layer thicker) or a wider sheet, the binding per atom of 12 clusters of four against free atoms moved by at most 0.09 eV (2%). Heaped less flat moved by at most 0.11 eV (10% of its mean size), but for one case whose new search missed the lowest heap, by 2.0 eV."], "members": [{"member": "2 atoms", "r²SCAN+rVV10": 0.4, "PBEsol": 0.39, "rev-vdW-DF2": 0.21, "HSE06+D3(BJ)": 0.36}, {"member": "3 atoms", "note": "Its own record lists doubts.", "r²SCAN+rVV10": 0.54, "PBEsol": 0.58, "rev-vdW-DF2": 0.33}, {"member": "4 atoms", "note": "Its flat form's atoms differ in height by 1.4 Å, so that form isn't a level layer. Its own record lists doubts.", "r²SCAN+rVV10": 0.37, "PBEsol": 0.24, "HSE06+D3(BJ)": 0.15}, {"member": "5 atoms", "note": "Its flat form's atoms differ in height by 1.8 Å, so that form isn't a level layer. Its own record lists doubts.", "r²SCAN+rVV10": 0.13, "PBEsol": 0.08}], "agreement": {"margin": 0.05, "all methods": {"on_each_member's_sign": {"agree": 4, "disagree": 0}, "on_each_pair's_order": {"agree": 5, "disagree": 0, "too_close_to_tell": 1}}, "PBEsol against r²SCAN+rVV10": {"on_each_member's_sign": {"agree": 4, "disagree": 0}, "on_each_pair's_order": {"agree": 5, "disagree": 0, "too_close_to_tell": 1}, "mean_difference": -0.0375, "mean_absolute_difference_as_percent_of_the_mean_size": 16.0, "mean_absolute_difference_in_changes_between_members_as_percent_of_their_mean_size": 43.7}, "rev-vdW-DF2 against r²SCAN+rVV10": {"on_each_member's_sign": {"agree": 2, "disagree": 0}, "on_each_pair's_order": {"agree": 1, "disagree": 0}, "mean_difference": -0.2, "mean_absolute_difference_as_percent_of_the_mean_size": 42.6, "mean_absolute_difference_in_changes_between_members_as_percent_of_their_mean_size": 14.3}, "HSE06+D3(BJ) against r²SCAN+rVV10": {"on_each_member's_sign": {"agree": 2, "disagree": 0}, "on_each_pair's_order": {"agree": 0, "disagree": 0, "too_close_to_tell": 1}, "mean_difference": -0.13, "mean_absolute_difference_as_percent_of_the_mean_size": 33.8, "mean_absolute_difference_in_changes_between_members_as_percent_of_their_mean_size": null}}}, {"quantity": "binding of the last atom, against a lone adatom, in eV", "methods_and_checks": ["Slab DFT in our DFT code, on the lowest flat and heaped clusters that a search with learned potentials and DFT found. Each semilocal method relaxed those, and any hybrid's or VASP's values are single points. A positive binding is a gain. One that breaks or much stretches a bond of the slab counts as reacted, and is used only where no other was found, or where most clusters react. A cluster is heaped if an atom sits on top of others, or stands over 1.2 Å above one and clearly further from the slab, so an upright one counts. Any other is called flat, and can be tilted, puckered or even three-dimensional. Either may be a saddle. This method missed our own marks against measurements. In r²SCAN+rVV10, dimers' binding on metals had a median error of 47% (0.09 eV; always guessing the measured median gives 34%), too strong in 6 of 14, with the right sign in 10 of 11 changes over 0.1 eV. Lone atoms' binding, nearly all on metals, had a median error of 26% (0.53 eV; always guessing the measured median gives 15%), too strong in 21 of 26, with the right sign in 48 of 62 changes over 0.1 eV. Whether the flat cluster of six is the lower gave the observed wetting in 50 of 59 pairs, and wrongly said 'wets' in 9 and 'does not wet' in 0, while guessing that metals alone are wetted gets 50. No nitride, silica or passivated face was among these. The search can miss a form's lowest cluster, and the slab, its mesh or a sheet's cell can be too small. A search of twice the effort from another seed, on 25 random pairs whose surface mostly stays intact, ended over 0.1 eV lower for 8 of 129 structures and as much higher for 1 (by at most 1.2 eV, or 11% of that one's binding against free atoms). It found 6 forms that the first hadn't, and missed 3. With a denser mesh (and a metal one layer thicker) or a wider sheet, the binding per atom of 12 clusters of four against free atoms moved by at most 0.09 eV (2%). Heaped less flat moved by at most 0.11 eV (10% of its mean size), but for one case whose new search missed the lowest heap, by 2.0 eV."], "members": [{"member": "2 atoms", "r²SCAN+rVV10": -0.11, "PBEsol": -0.08, "rev-vdW-DF2": -0.09, "HSE06+D3(BJ)": -0.11}, {"member": "3 atoms", "note": "Its own record lists doubts.", "r²SCAN+rVV10": 0.27, "PBEsol": 0.29, "rev-vdW-DF2": 0.13}, {"member": "4 atoms", "note": "Its flat form's atoms differ in height by 1.4 Å, so that form isn't a level layer. Its own record lists doubts.", "r²SCAN+rVV10": -0.06, "PBEsol": -0.15, "rev-vdW-DF2": -0.03}, {"member": "5 atoms", "note": "Its flat form's atoms differ in height by 1.8 Å, so that form isn't a level layer. Its own record lists doubts.", "r²SCAN+rVV10": 0.14, "PBEsol": 0.12, "rev-vdW-DF2": 0.03}, {"member": "6 atoms", "note": "Its flat form's atoms differ in height by 1.8 Å, so that form isn't a level layer.", "r²SCAN+rVV10": 0.32, "PBEsol": 0.24, "rev-vdW-DF2": 0.12}], "agreement": {"margin": 0.05, "all methods": {"on_each_member's_sign": {"agree": 3, "disagree": 0, "too_close_to_tell": 2}, "on_each_pair's_order": {"agree": 8, "disagree": 1, "too_close_to_tell": 1}}, "PBEsol against r²SCAN+rVV10": {"on_each_member's_sign": {"agree": 5, "disagree": 0}, "on_each_pair's_order": {"agree": 8, "disagree": 0, "too_close_to_tell": 2}, "mean_difference": -0.028, "mean_absolute_difference_as_percent_of_the_mean_size": 26.7, "mean_absolute_difference_in_changes_between_members_as_percent_of_their_mean_size": 28.6}, "rev-vdW-DF2 against r²SCAN+rVV10": {"on_each_member's_sign": {"agree": 3, "disagree": 0, "too_close_to_tell": 2}, "on_each_pair's_order": {"agree": 8, "disagree": 0, "too_close_to_tell": 2}, "mean_difference": -0.08, "mean_absolute_difference_as_percent_of_the_mean_size": 55.6, "mean_absolute_difference_in_changes_between_members_as_percent_of_their_mean_size": 52.1}}}, {"quantity": "energy per atom over the bulk metal, in eV", "methods_and_checks": ["Slab DFT in our DFT code, on the lowest flat and heaped clusters that a search with learned potentials and DFT found. Each semilocal method relaxed those, and any hybrid's or VASP's values are single points. A positive binding is a gain. One that breaks or much stretches a bond of the slab counts as reacted, and is used only where no other was found, or where most clusters react. A cluster is heaped if an atom sits on top of others, or stands over 1.2 Å above one and clearly further from the slab, so an upright one counts. Any other is called flat, and can be tilted, puckered or even three-dimensional. Either may be a saddle. This method missed our own marks against measurements. In r²SCAN+rVV10, dimers' binding on metals had a median error of 47% (0.09 eV; always guessing the measured median gives 34%), too strong in 6 of 14, with the right sign in 10 of 11 changes over 0.1 eV. Lone atoms' binding, nearly all on metals, had a median error of 26% (0.53 eV; always guessing the measured median gives 15%), too strong in 21 of 26, with the right sign in 48 of 62 changes over 0.1 eV. Whether the flat cluster of six is the lower gave the observed wetting in 50 of 59 pairs, and wrongly said 'wets' in 9 and 'does not wet' in 0, while guessing that metals alone are wetted gets 50. No nitride, silica or passivated face was among these. The search can miss a form's lowest cluster, and the slab, its mesh or a sheet's cell can be too small. A search of twice the effort from another seed, on 25 random pairs whose surface mostly stays intact, ended over 0.1 eV lower for 8 of 129 structures and as much higher for 1 (by at most 1.2 eV, or 11% of that one's binding against free atoms). It found 6 forms that the first hadn't, and missed 3. With a denser mesh (and a metal one layer thicker) or a wider sheet, the binding per atom of 12 clusters of four against free atoms moved by at most 0.09 eV (2%). Heaped less flat moved by at most 0.11 eV (10% of its mean size), but for one case whose new search missed the lowest heap, by 2.0 eV."], "members": [{"member": "2 atoms", "r²SCAN+rVV10": 0.72, "PBEsol": 0.66, "rev-vdW-DF2": 0.48}, {"member": "3 atoms", "note": "Its own record lists doubts.", "r²SCAN+rVV10": 0.61, "PBEsol": 0.55, "rev-vdW-DF2": 0.42}, {"member": "4 atoms", "note": "Its flat form's atoms differ in height by 1.4 Å, so that form isn't a level layer. Its own record lists doubts.", "r²SCAN+rVV10": 0.64, "PBEsol": 0.6, "rev-vdW-DF2": 0.43}, {"member": "5 atoms", "note": "Its flat form's atoms differ in height by 1.8 Å, so that form isn't a level layer. Its own record lists doubts.", "r²SCAN+rVV10": 0.62, "PBEsol": 0.58, "rev-vdW-DF2": 0.42}, {"member": "6 atoms", "note": "Its flat form's atoms differ in height by 1.8 Å, so that form isn't a level layer.", "r²SCAN+rVV10": 0.57, "PBEsol": 0.55, "rev-vdW-DF2": 0.4}], "agreement": {"margin": 0.04, "all methods": {"on_each_member's_sign": {"agree": 5, "disagree": 0}, "on_each_pair's_order": {"agree": 4, "disagree": 0, "too_close_to_tell": 6}}, "PBEsol against r²SCAN+rVV10": {"on_each_member's_sign": {"agree": 5, "disagree": 0}, "on_each_pair's_order": {"agree": 5, "disagree": 0, "too_close_to_tell": 5}, "mean_difference": -0.044, "mean_absolute_difference_as_percent_of_the_mean_size": 7.0, "mean_absolute_difference_in_changes_between_members_as_percent_of_their_mean_size": 30.3}, "rev-vdW-DF2 against r²SCAN+rVV10": {"on_each_member's_sign": {"agree": 5, "disagree": 0}, "on_each_pair's_order": {"agree": 4, "disagree": 0, "too_close_to_tell": 6}, "mean_difference": -0.202, "mean_absolute_difference_as_percent_of_the_mean_size": 32.0, "mean_absolute_difference_in_changes_between_members_as_percent_of_their_mean_size": 48.5}}}]}